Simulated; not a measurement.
{"formula": "YRh4In3", "space_group": "P4/mmm", "property": "Bader charges", "method": {"name": "r²SCAN, with Bader's analysis of the density", "program": "our DFT code", "known_error": "In our tests on over 100 crystals, our DFT code's and VASP's mean charges of an element differed by 0.01 e in the median, and by about 0.3 e at most, in perchlorates, where our DFT code's match a calculation with all the electrons."}, "notes": ["Sites are numbered by element in the order of the structure's list, and are given only where an element's atoms differ by 0.05 e or more.", "A Bader charge is not an oxidation state: in a salt it's usually smaller, and in an alloy it also counts how the atoms share the space.", "Our own script averages the atoms' charges, and gives any maximum of the density on a bond between two like atoms of a non-metal or metalloid to those atoms.", "Electrons between the atoms, as in an electride, count as an atom's unless the density has a maximum there."], "caution": "The crystal's structure or ground state is in some doubt; see the notes after the results.", "structure": {"cell": {"a": 4.516, "c": 6.74}, "sites": [["Y", "1a", 0, 0, 0], ["Rh", "4i", 0, 0.5, 0.2624], ["In", "1b", 0, 0, 0.5], ["In", "1c", 0.5, 0.5, 0], ["In", "1d", 0.5, 0.5, 0.5]], "relaxed_in": "r²SCAN", "starting_structure": "a guess, made by putting other elements into another crystal's structure, and relaxing or resizing it with learned potentials"}, "values": {"mean_charges_e": {"Y": 1.65, "Rh": -0.82, "In": 0.55}, "charges_of_unlike_sites_e": {"In1": 0.63, "In2": 0.36, "In3": 0.65}, "mean_basin_volumes_Å3": {"Y": 13.2, "Rh": 19.2, "In": 15.8}}, "ground_state": {"method": "r²SCAN", "program": "our DFT code", "energy_above_hull_meV_per_atom": 0, "magnetic_order": "none"}, "notes_on_the_results": {"notes": ["The remaining notes are on the crystal's structure and ground state.", "Learned potentials relaxed some other structures of this formula and put them higher, and DFT didn't calculate them, so one may still be lower."]}, "run_times": {"this_property": ["Our DFT code, r²SCAN single point with Bader charges (8 atoms, 640 k-points): 14 s on 4 vCPUs (AMD EPYC)."]}}